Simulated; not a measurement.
{"formula": "Ba3P3N7", "space_group": "P2/c", "property": "effective masses", "method": {"name": "r²SCAN without spin–orbit coupling or phonons, as the bare bands' conductivity masses, averaged over each edge's carriers at 300 K", "program": "The DFT code and BoltzTraP2 26.3.1", "known_error": "In our tests against HSE06 with spin–orbit coupling, r²SCAN's mean masses were 8% off for the electrons of 12 semiconductors and 13% off for the holes of nine, which were mostly too light."}, "notes": ["A carrier's mass is the harmonic mean over directions.", "The distance to the next band is the least at one k-point, among the states within 0.1 eV of the edge.", "Coordinates of k are in the reciprocal axes of the conventional cell.", "The remaining notes are on the crystal's structure and ground state.", "The gap in r²SCAN is typically 20 to 30% too narrow, by our tests."], "caution": "Some of these results are doubtful; see the notes after them.", "structure": {"cell": {"a": 7.162, "b": 7.83, "c": 7.214, "beta": 104.29}, "sites": [["Ba", "2e", 0, 0.0386, 0.25], ["Ba", "4g", 0.2387, 0.394, 0.9589], ["P", "2f", 0.5, 0.1202, 0.25], ["P", "4g", 0.3332, 0.2017, 0.577], ["N", "2f", 0.5, 0.7082, 0.25], ["N", "4g", 0.1244, 0.2772, 0.5696], ["N", "4g", 0.3342, 0.0075, 0.1059], ["N", "4g", 0.3899, 0.2509, 0.3693]], "relaxed_in": "r²SCAN", "starting_structure": "a guess, made by putting other elements into another crystal's structure, and relaxing or resizing it with learned potentials"}, "values": {"electron_mass_mₑ": 2.6, "electron_masses_by_direction_mₑ": {"at 17° from c": 1.8, "along b": 3.0, "at 17° from the normal to the bc plane": 3.6}, "electron_density_of_states_mass_mₑ": 3.7, "effective_density_of_conduction_states_at_300_K_per_cm3": 1.8e+20, "conduction_bottom_at": "zone-boundary point k = (0, 0.5, 0)", "distance_to_the_next_conduction_band_eV": 0.31, "hole_mass_mₑ": 1.7, "hole_masses_by_direction_mₑ": {"at 14° from [10−1]": 0.88, "at 14° from [101]": 1.7, "along b": 32}, "hole_density_of_states_mass_mₑ": 4.9, "effective_density_of_valence_states_at_300_K_per_cm3": 2.7e+20, "valence_top_at": "near k = (0.11, 0.5, −0.44)", "distance_to_the_next_valence_band_eV": 0.0}, "ground_state": {"method": "r²SCAN", "program": "dft", "energy_above_hull_meV_per_atom": 0, "magnetic_order": "none"}, "notes_on_the_results": {"notes": ["HSE06 puts the conduction bottom at zone-boundary point k = (0.5, 0.5, 0), so the electrons' masses may differ from these."]}, "run_times": {"this_property": ["r²SCAN single point with band energies, 6 runs (26 atoms, 30 k-points): from 12 s (bands at 50 k-points) to 33 s (bands at 320 k-points) on 16 vCPUs (AMD EPYC), summing to 2.7 min.", "r²SCAN single point with band energies (26 atoms, 30 k-points, bands at 2 k-points): 15 s on 4 vCPUs (AMD EPYC).", "BoltzTraP2, band interpolation and Boltzmann transport (26 atoms, 5 bands, 679 irreducible k-points): 20 s on 4 vCPUs (Intel Xeon).", "Together these used 45 vCPU-minutes."]}}